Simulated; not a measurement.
{"series": "Adsorption of the methylchlorosilanes on Si(111), with one Cl on each top Si atom", "what_changes": "the number of Cl", "about": "These values are gathered from the members' own records, and the series may have further members that aren't given here. A pair of members is compared in the methods that have both. The methods disagree on it if two put it in opposite orders, each by more than any stated margin, and it's otherwise too close to tell if one is within that margin. Signs are counted likewise. A percentage is null where the mean size is within the margin. Agreement between methods doesn't show that they're right.", "quantities": [{"quantity": "adsorption energy, in eV", "methods_and_checks": ["Plane-wave PAW DFT, with one adsorbate in a periodic slab's cell. A learned potential proposed the poses, r²SCAN+rVV10 relaxed the best, and the other functionals took its lowest structure, which they relaxed again on metals and left as it was elsewhere, so another form may be lower in them. Each value is for the lowest structure found in which the adsorbate stays whole, counted from the clean slab and the free adsorbate, and is negative for binding. A member that reacted in every start, or in effect in its lowest structure, is missing. Reactions weren't searched for and no barrier was calculated, so a member with no remark on a lower product may be only metastable too. Members can also differ in their cell, as each one's coverage shows, and unlike surfaces in their slab's thickness and in how fully they're ended."], "members": [{"member": "SiMe4", "note": "0.9 per nm²; no bond to the surface; its class is unchecked against measurements", "r²SCAN+rVV10": -0.29, "rev-vdW-DF2": -0.29, "RPBE-D3": -0.31, "HSE06-D3": -0.35, "ωB97M-V": -0.34}, {"member": "SiMe3Cl", "note": "0.9 per nm²; no bond to the surface; its class is unchecked against measurements", "r²SCAN+rVV10": -0.31, "rev-vdW-DF2": -0.3, "RPBE-D3": -0.3, "HSE06-D3": -0.37, "ωB97M-V": -0.35}, {"member": "SiCl4", "note": "0.9 per nm²; no bond to the surface; its class is unchecked against measurements", "r²SCAN+rVV10": -0.3, "rev-vdW-DF2": -0.28, "RPBE-D3": -0.27, "HSE06-D3": -0.37, "ωB97M-V": -0.35}], "agreement": {"margin": 0.05, "all methods": {"on_each_member's_sign": {"agree": 3, "disagree": 0}, "on_each_pair's_order": {"agree": 0, "disagree": 0, "too_close_to_tell": 3}}, "rev-vdW-DF2 against r²SCAN+rVV10": {"on_each_member's_sign": {"agree": 3, "disagree": 0}, "on_each_pair's_order": {"agree": 0, "disagree": 0, "too_close_to_tell": 3}, "mean_difference": 0.01, "mean_absolute_difference_as_percent_of_the_mean_size": 3.3, "mean_absolute_difference_in_changes_between_members_as_percent_of_their_mean_size": null}, "RPBE-D3 against r²SCAN+rVV10": {"on_each_member's_sign": {"agree": 3, "disagree": 0}, "on_each_pair's_order": {"agree": 0, "disagree": 0, "too_close_to_tell": 3}, "mean_difference": 0.00667, "mean_absolute_difference_as_percent_of_the_mean_size": 6.7, "mean_absolute_difference_in_changes_between_members_as_percent_of_their_mean_size": null}, "HSE06-D3 against r²SCAN+rVV10": {"on_each_member's_sign": {"agree": 3, "disagree": 0}, "on_each_pair's_order": {"agree": 0, "disagree": 0, "too_close_to_tell": 3}, "mean_difference": -0.0633, "mean_absolute_difference_as_percent_of_the_mean_size": 21.1, "mean_absolute_difference_in_changes_between_members_as_percent_of_their_mean_size": null}, "ωB97M-V against r²SCAN+rVV10": {"on_each_member's_sign": {"agree": 3, "disagree": 0}, "on_each_pair's_order": {"agree": 0, "disagree": 0, "too_close_to_tell": 3}, "mean_difference": -0.0467, "mean_absolute_difference_as_percent_of_the_mean_size": 15.6, "mean_absolute_difference_in_changes_between_members_as_percent_of_their_mean_size": null}}}]}